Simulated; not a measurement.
{"formula": "Sr5Si3F", "space_group": "I4/mcm", "property": "plasma frequency and Fermi velocity", "method": {"name": "r²SCAN", "program": "The DFT code and BoltzTraP2 26.3.1", "known_error": "In our tests on 28 metals, its plasma frequencies missed the measured ones by 13% in the median and were mostly too high, most of all in the magnets Fe and FeSn, at 1.7 and 2.6 times the measured."}, "notes": ["BoltzTraP2 interpolated the bands from 105 irreducible k-points. The sums over the Fermi surface are at 300 K, without spin–orbit coupling. The plasma frequency is Drude's, unscreened. All electrons are taken to have one mean free path λ, which isn't calculated. Correlations that make electrons heavier are left out.", "These are the figures of the magnetic order that is given, and can change much with that order."], "caution": "The crystal's structure or ground state is in some doubt; see the notes after the results.", "structure": {"cell": {"a": 8.091, "c": 15.662}, "sites": [["Sr", "4c", 0, 0, 0], ["Sr", "16l", 0.1678, 0.6678, 0.1502], ["Si", "4a", 0, 0, 0.25], ["Si", "8h", 0.3949, 0.8949, 0], ["F", "4b", 0, 0.5, 0.25]], "relaxed_in": "r²SCAN", "starting_structure": "a guess, made by putting other elements into another crystal's structure, and relaxing or resizing it with learned potentials"}, "values": {"plasma_frequency_eV": 1.06, "rms_fermi_velocity_1e5_m_per_s": 1.68, "resistivity_times_mean_free_path_1e-16_ohm_m2": 80.5, "lowest_plasma_frequency_eV": 0.97, "highest_plasma_frequency_eV": 1.23, "resistivity_times_mean_free_path_along_best_axis_1e-16_ohm_m2": 55.9, "resistivity_times_mean_free_path_along_worst_axis_1e-16_ohm_m2": 103, "spin_polarisation_of_current_percent": -82}, "ground_state": {"method": "r²SCAN", "program": "dft", "energy_above_hull_meV_per_atom": 7, "magnetic_order": "ferromagnetic", "kind_of_order_is_decided_in_this_method": false}, "notes_on_the_results": {"notes": ["The plasma frequency is 0.97 eV in the ab plane and 1.23 along c, with a root mean square of 1.06.", "The resistivity times λ is 103 × 10⁻¹⁶ Ω m² in the ab plane and 55.9 along c, with a harmonic mean of 80.5.", "The mean plasma frequency is 0.32 eV for the majority spin and 1.01 eV for the minority spin, which add in squares. In these sums the two spins have 0.06 and 0.38 states per eV and atom, with root-mean-square velocities of 1.38 and 1.72 × 10⁵ m/s. With one relaxation time, the current's spin polarisation is 82%, in favour of the minority spin.", "The remaining notes are on the crystal's structure and ground state.", "The magnetic order is undecided, since a rougher run with opposed spins, which are slight within the atomic spheres, ended near or below parallel spins and wasn't followed up. DFT often gives a metal weak moments that the real one lacks, so this one's may not be real."]}, "run_times": {"this_property": ["r²SCAN single point with band energies, 5 runs (18 atoms, 200 k-points, spin-polarised): from 19 s (bands at 20 k-points) to 98 s (bands at 320 k-points) on 16 vCPUs (AMD EPYC), summing to 4.6 min.", "BoltzTraP2, band interpolation and Boltzmann transport, 3 runs (18 atoms, 11 bands): from 3 s (20 irreducible k-points) to 3 s (105 irreducible k-points) on 4 vCPUs (AMD EPYC), summing to 9 s.", "Together these used 74 vCPU-minutes."]}}